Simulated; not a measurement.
{"property": "ideal shear strength", "host": "SnO2", "host_structure": "rutile-type", "load": "shear on (0 0 1) along [0 1 0]", "series": ["Ideal strengths of rutile-type SnO2", "The ideal strength of rutile-type crystals in shear on (0 0 1) along [0 1 0]"], "definition": "The crystal's (0 0 1) planes, whose normal is z, are sheared evenly towards [0 1 0], which is x, with its atoms and the other five stresses relaxed. The ideal strength is the first peak of the true stress against the engineering strain, along a path that keeps the cell's periodicity and the symmetry that the load leaves. It is an upper bound for a crystal with no defects, and real ones usually fail far below it.", "method": "r²SCAN, PBEsol and RPBE each relaxed the crystal and followed its own path, in VASP 6.6.1 (a patched build), in a cell of 6 atoms with 432 k-points and Gaussian smearing of 0.07 eV. All values are from plane waves to 600 eV and the PAW datasets Sn_d_GW and O_GW_new. Stresses were corrected for the basis's Pulay stress. An optimiser of ours relaxed whatever the load's symmetry leaves free, until what was left should change the stress by about 1% or 0.02 GPa, though a point, even the peak, can be some 6% high where the crystal is about to give way. The highest point was then nudged, within that symmetry, and relaxed again more tightly. A fall of under 2% or 0.03 GPa isn't counted as a peak. The peak is the highest calculated point, so its strain can be off by half a step, and its stress can be about 2% low. HSE06 is a single point at r²SCAN's peak, on 54 k-points. Its stress is the slope of its energy along that path, with r²SCAN's change to the finer mesh added, so it only estimates its own peak. The runs had no spin. r²SCAN's path was tested near its highest stress, and further back if it was unstable there. The test took the phonons by finite displacements (Phonopy), at the 6 wavevectors of a supercell of 36 atoms with 20 k-points, and long waves in every direction from the elastic constants under that stress. It misses instabilities at other wavevectors, and any that has healed by that strain. Wavevectors are in the conventional cell's reciprocal vectors. Gaps are those on the k-mesh. There is no spin–orbit coupling, zero-point motion or temperature.", "known_errors": "On the cases calculated so far, the main method missed its check against published measurements, most of them taken from abstracts or at second hand: a crystal's lowest limit in shear differed from the stress at an indenter's first pop-in by 38% (1.9 GPa) at the median of 22 crystals, and was the higher in 12, and the order was right in 83% of the pairs whose measurements differ by over 30%. In a sample of cases, a finer k-mesh with less smearing moved most peaks by under 1%, but several metals' by up to 7%. Where a curve pauses, the mesh can also decide whether that pause counts as the first peak, and so change the value severalfold. Single points in a second code, our DFT code, on the same structures gave most peak stresses within 2%, and all over 1 GPa within 6%. Where PBEsol's peak was estimated in the same way as HSE06's, as a test, it missed that functional's own by 1% at the median, but by over 10% in a few cases.", "peak_stress_GPa": {"r2SCAN": 25.8, "PBEsol": 22.0, "RPBE": 21.8, "HSE06": 27.8}, "agreement": "The methods span 6 GPa, or 25% of their mean size.", "strain_at_the_peak_percent": {"r2SCAN": 35.0, "PBEsol": 33.2, "RPBE": 36.8}, "how_the_path_ends": {"r2SCAN, PBEsol and RPBE": "The stress passes through a smooth peak."}, "earlier_instability": "In r²SCAN no tested phonon or long wave is clearly unstable at a strain of 35.0%, where the stress is 100% of its highest.", "peak_stress_over_modulus_under_this_load_r2SCAN": 0.26, "unstrained_crystal": {"space_group": "P4_2/mnm (136)", "conventional_cell_to_which_the_indices_refer": {"r2SCAN": {"a_ang": 4.762, "c_ang": 3.203}, "PBEsol": {"a_ang": 4.769, "c_ang": 3.211}, "RPBE": {"a_ang": 4.876, "c_ang": 3.251}}, "modulus_under_this_load_from_the_elastic_constants_r2SCAN_GPa": 99, "the_same_from_a_parabola_through_the_path's_first_three_points_r2SCAN_GPa": 99, "structure_r2SCAN": {"cell_ang": [[0.0, -4.762, 0.0], [4.762, 0.0, 0.0], [0.0, 0.0, 3.203]], "atoms_ang": ["Sn 0.000 0.000 0.000", "Sn 2.381 -2.381 1.601", "O 1.457 -1.457 0.000", "O 3.305 -3.305 0.000", "O 3.838 -0.924 1.601", "O 0.924 -3.838 1.601"]}}, "path_r2SCAN": {"columns": ["strain_percent", "stress_GPa", "energy_meV_per_atom", "volume_change_percent", "strain_along_z_percent", "the_Sn–O_bond_that_stretches_most_ang", "gap_eV"], "rows": ["0.0 | 0.0 | 0.0 | 0.0 | 0.0 | 2.067 | 1.73", "1.4 | 1.38 | 0.7 | 0.0 | 0.0 | 2.073 | 1.73", "3.5 | 3.47 | 4.6 | 0.0 | 0.0 | 2.082 | 1.72", "7.0 | 6.87 | 18.3 | 0.0 | -0.1 | 2.099 | 1.68", "10.5 | 10.1 | 41.1 | 0.0 | -0.2 | 2.116 | 1.65", "14.0 | 13.1 | 72.3 | -0.2 | -0.3 | 2.135 | 1.67", "17.5 | 15.8 | 111.6 | -0.5 | -0.6 | 2.155 | 1.73", "21.0 | 18.2 | 158.8 | -1.0 | -1.1 | 2.174 | 1.57", "24.5 | 20.4 | 213.3 | -1.6 | -1.6 | 2.192 | 1.36", "28.0 | 22.6 | 274.8 | -2.4 | -2.2 | 2.208 | 1.16", "31.5 | 24.6 | 344.0 | -3.2 | -2.9 | 2.222 | 0.95", "35.0 | 25.8 | 431.9 | -4.7 | -3.9 | 2.217 | 0.65", "35.9 | 25.5 | 462.7 | -5.5 | -4.4 | 2.203 | 0.55"]}, "tests_of_stability_r2SCAN": {"columns": ["strain_percent", "lowest_phonon", "stiffness_of_the_softest_long_wave_GPa"], "rows": ["35.0 | 2.43 THz at q = (0.5, 0, 0.5) | 1.4"]}, "path_PBEsol_strain_percent_and_stress_GPa": "0.0 0.0; 1.4 1.25; 3.5 3.12; 7.0 6.14; 10.5 8.98; 14.0 11.6; 17.5 13.9; 21.0 16.1; 24.5 18.0; 28.0 19.8; 31.5 21.5; 33.2 22.0; 35.0 21.9", "path_RPBE_strain_percent_and_stress_GPa": "0.0 0.0; 1.4 1.13; 3.5 2.82; 7.0 5.55; 10.5 8.17; 14.0 10.6; 17.5 12.8; 21.0 14.8; 24.5 16.6; 28.0 18.3; 31.5 19.9; 35.0 21.2; 36.8 21.8; 38.5 21.8", "at_the_highest_stress_r2SCAN": {"space_group": "P2_1/c (14)", "stresses_xx_yy_zz_yz_xz_xy_GPa_tension_positive": [-0.04, -0.05, -0.06, 0.0, 25.8, 0.0], "bonds_in_the_cell_with_their_lengths_unstrained_and_here_ang": ["4 Sn–O: 2.07 to 2.22", "4 Sn–O: 2.06 to 2.17", "4 Sn–O: 2.07 to 2.00"], "structure": {"cell_ang": [[0.0, -5.202, 0.0], [4.323, 0.0, 0.0], [1.121, 0.0, 3.076]], "atoms_ang": ["Sn 0.000 0.000 0.000", "Sn 2.722 -2.601 1.538", "O 1.076 -1.870 0.246", "O 3.248 -3.332 -0.246", "O 3.798 -0.731 1.784", "O 1.646 -4.471 1.292"]}}, "gaps_there_on_HSE06's_mesh_eV": {"HSE06": 1.69, "r2SCAN": 0.8}, "run_times": ["r²SCAN relaxation of the crystal, in VASP (6 atoms): 297 s on 16 vCPUs (AMD EPYC).", "r²SCAN relaxations along the path, in VASP, 3 runs (6 atoms): 502 to 1,587 s each on 16 vCPUs (AMD EPYC).", "HSE06 single point at the peak, in VASP (6 atoms): 1,106 s on 32 vCPUs (AMD EPYC).", "r²SCAN single point at the peak, in VASP (6 atoms): 24 s on 16 vCPUs (AMD EPYC).", "r²SCAN phonons and stiffness of the unstrained crystal, in VASP (24 atoms): 916 s on 32 vCPUs (AMD EPYC).", "r²SCAN phonons and stiffness of the strained crystal, in VASP (36 atoms): 3,155 s on 32 vCPUs (AMD EPYC).", "PBEsol relaxation of the crystal, in VASP (6 atoms): 64 s on 16 vCPUs (AMD EPYC).", "PBEsol relaxations along the path, in VASP (6 atoms): 1,193 s on 16 vCPUs (Intel Xeon).", "RPBE relaxation of the crystal, in VASP (6 atoms): 69 s on 16 vCPUs (AMD EPYC).", "RPBE relaxations along the path, in VASP (6 atoms): 1,009 s on 16 vCPUs (AMD EPYC)."]}